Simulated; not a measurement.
{"property": "energy of slip along a plane", "host": "Al3Sc", "host_structure": "L1₂", "slip": "slip by 1/6[1 1 -2] on (1 1 1)", "condition": "−2% of biaxial strain", "series": ["The slip by 1/6[1 1 -2] on (1 1 1) in L1₂ Al3Sc, by biaxial strain"], "definition": "It's the generalised stacking-fault energy: the excess over the perfect crystal, for each unit of area, as the crystal above a plane slips on that below. Its highest value is the unstable fault energy, and isn't a dislocation's Peierls barrier. On the straight path the atoms and the cell relax only along the normal. No atom relaxes along the vector, and the plane keeps its smallest cell, so a lower route may exist. Where the plane has unlike gaps between its layers of atoms, the curve is for one of them, which the structure shows. The strain lies in the fault's plane, and the crystal is free along the normal.", "method": "r²SCAN, with plane waves and PAW, in a leaning periodic cell of 36 atoms with no vacuum, and one slip plane in its 21 Å. The learned potential PET-MAD mapped 77 shifts, up to 0.6 Å to either side of the straight path, in the unstrained neutral crystal. It found no route over 4% lower, and r²SCAN's top fell by under 2% when it was shaken and freed sideways. The plane waves faded out smoothly about a cutoff of 330 eV, with Gaussian smearing of 0.2 eV, and energies are taken to zero width. It was relaxed on 6×6×2 k-points, and its energy is on 10×10×2. The DFT code's search for lower electronic states ran on each final structure, on the coarser mesh, and included magnetic ones. PBEsol, RPBE and LDA repeated the highest points and the end as single points on r²SCAN's structures, at 300, 300 and 300 eV. The structures were scaled by 0.996 for PBEsol, 1.013 for RPBE and 0.987 for LDA, which brings the pure host to that functional's own volume. There is no spin–orbit coupling, and no vibration or temperature. Neighbours are listed out to 3.53 Å, or to 1.22 times the nearest one's distance if that is more.", "known_errors": "The energy of slip hasn't been checked against measurements. Cells half as long again moved six curves' tops by 0.3% on average. A search on a wider grid, with about four times the points, found no lower unbroken path for any of 20 curves drawn at random. The effect of strain or of carriers hasn't been checked against measurements.", "geometry_r2SCAN": {"vector_in_the_printed_cells_ang": [-1.416, -0.818, 0.0], "its_length_ang": 1.635, "gap_between_the_atomic_planes_ang": 2.378}, "straight_path": {"highest_energy_mJ_per_m2": {"r2SCAN": 622, "PBEsol": 574, "RPBE": 500, "LDA": 620}, "agreement": "The methods agree on the sign. They span 122, or 21% of their mean size.", "its_share_of_the_vector": 0.73, "steepest_slope_r2SCAN_GPa": 8.2, "curve_r2SCAN": {"share_of_the_vector": [0.1, 0.2, 0.3, 0.4, 0.5, 0.6, 0.7, 0.73, 0.8, 0.9, 1.0], "energy_mJ_per_m2": [36.8, 132, 258, 390, 506, 586, 621, 622, 615, 588, 569], "restoring_stress_GPa": [4.27, 7.0, 8.07, 7.7, 6.08, 3.53, 0.86, 0.15, -1.18, -1.74, -0.33], "expansion_along_the_normal_ang": [0.01, 0.03, 0.07, 0.1, 0.14, 0.17, 0.18, 0.19, 0.19, 0.19, 0.18], "shortest_distance_across_the_plane_ang": ["Al–Al 2.85", "Al–Al 2.83", "Al–Al 2.83", "Al–Al 2.83", "Al–Al 2.84", "Al–Al 2.85", "Al–Al 2.85", "Al–Al 2.85", "Al–Al 2.86", "Al–Al 2.87", "Al–Al 2.82"]}, "at_the_highest_point_r2SCAN": {"on_the_coarser_mesh_mJ_per_m2": 595, "nearest_inequivalent_atoms": [{"element": "Sc", "height_ang": -1.28, "neighbours_ang": "8 Al at 2.835, 1 Al at 2.850, 2 Al at 2.941, 1 Sc at 3.377", "bader_charge_e": 1.25}, {"element": "Al", "height_ang": -1.17, "neighbours_ang": "4 Al at 2.832, 2 Sc at 2.834, 2 Al at 2.853, 1 Sc at 2.917, 2 Al at 2.921, 1 Al at 3.219", "bader_charge_e": -0.41}, {"element": "Al", "height_ang": -1.16, "neighbours_ang": "4 Al at 2.832, 2 Sc at 2.834, 1 Al at 2.853, 1 Sc at 2.926, 1 Al at 2.930, 1 Sc at 2.941, 1 Al at 2.943, 1 Al at 3.202", "bader_charge_e": -0.41}, {"element": "Al", "height_ang": 1.28, "neighbours_ang": "4 Al at 2.832, 2 Sc at 2.834, 1 Al at 2.853, 1 Sc at 2.926, 1 Al at 2.930, 1 Sc at 2.941, 1 Al at 2.943, 1 Al at 3.202", "bader_charge_e": -0.41}, {"element": "Al", "height_ang": 1.29, "neighbours_ang": "4 Al at 2.832, 2 Sc at 2.834, 2 Al at 2.853, 1 Sc at 2.917, 2 Al at 2.921, 1 Al at 3.219", "bader_charge_e": -0.41}, {"element": "Sc", "height_ang": 1.39, "neighbours_ang": "8 Al at 2.835, 1 Al at 2.850, 2 Al at 2.941, 1 Sc at 3.377", "bader_charge_e": 1.25}], "cell_ang": [[5.664, 0.0, 0.0], [2.832, 4.905, 0.0], [-1.034, -0.597, 21.59]], "atoms_ang": ["Al 4.248 0.818 1.091", "Al 2.832 3.270 1.091", "Al 1.416 0.818 1.087", "Sc 5.664 3.270 1.075", "Al 1.416 2.453 3.467", "Al 2.832 0.000 3.467", "Al 4.248 2.453 3.466", "Sc 0.000 0.000 3.470", "Al 4.248 4.088 5.851", "Al 5.664 1.635 5.851", "Al 7.080 4.088 5.836", "Sc 2.832 1.635 5.857", "Al 4.248 0.818 8.283", "Al 2.832 3.270 8.283", "Al 1.416 0.818 8.272", "Sc 5.664 3.270 8.170", "Al 6.046 1.856 10.720", "Al 4.630 4.308 10.720", "Al 3.214 1.856 10.731", "Sc 7.462 4.308 10.833", "Al 3.214 3.491 13.152", "Al 4.630 1.038 13.152", "Al 6.046 3.491 13.167", "Sc 1.798 1.038 13.146", "Al 3.214 0.221 15.536", "Al 1.798 2.673 15.536", "Al 0.382 0.221 15.537", "Sc 4.630 2.673 15.533", "Al 6.046 1.856 17.912", "Al 4.630 4.308 17.912", "Al 3.214 1.856 17.916", "Sc 7.462 4.308 17.928", "Al 3.214 3.491 20.297", "Al 4.630 1.038 20.297", "Al 6.046 3.491 20.297", "Sc 1.798 1.038 20.297"]}}, "energy_at_the_straight_path's_end_mJ_per_m2": {"r2SCAN": 569, "PBEsol": 524, "RPBE": 449, "LDA": 573}, "perfect_crystal_r2SCAN": {"space_group": "Pm-3m (221)", "unstrained_cell_to_which_the_indices_refer": {"a_ang": 4.087, "b_ang": 4.087, "c_ang": 4.087, "alpha": 90.0, "beta": 90.0, "gamma": 90.0}, "bulk_modulus_at_fixed_shape_and_sites_GPa": 94, "stress_xx_yy_zz_GPa_tension_positive": [-5.0, -5.0, 0.0], "atoms": [{"element": "Al", "neighbours_ang": "4 Al at 2.832, 2 Sc at 2.832, 4 Al at 2.886, 2 Sc at 2.886", "bader_charge_e": -0.41}, {"element": "Sc", "neighbours_ang": "6 Al at 2.832, 6 Al at 2.886", "bader_charge_e": 1.23}]}, "run_times": ["r²SCAN relaxation of the perfect crystal, in the DFT code (4 atoms): 14 s on 8 vCPUs (AMD EPYC).", "a search of paths of slip on the learned potential PET-MAD (24 atoms): 31 s on 16 vCPUs (AMD EPYC).", "r²SCAN single points of the perfect crystal, in the DFT code (36 atoms): 112 s on 8 vCPUs (Intel Xeon).", "r²SCAN relaxations and single points along a slip, in the DFT code, 12 runs (36 atoms): 111 to 1,241 s each on 16 vCPUs (AMD EPYC 9755, Intel Xeon).", "PBEsol search for the perfect crystal's volume, in the DFT code (4 atoms): 5 s on 8 vCPUs (AMD EPYC).", "PBEsol single points on r²SCAN's structures, in the DFT code (36 atoms): 61 s on 16 vCPUs (AMD EPYC).", "RPBE search for the perfect crystal's volume, in the DFT code (4 atoms): 6 s on 8 vCPUs (AMD EPYC).", "RPBE single points on r²SCAN's structures, in the DFT code (36 atoms): 130 s on 16 vCPUs (Intel Xeon).", "LDA search for the perfect crystal's volume, in the DFT code (4 atoms): 5 s on 8 vCPUs (AMD EPYC).", "LDA single points on r²SCAN's structures, in the DFT code (36 atoms): 116 s on 16 vCPUs (Intel Xeon)."]}